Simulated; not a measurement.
{"film": "amorphous In–Hf oxide (In:Hf = 5:1)", "defect": "an oxygen vacancy", "series": "Oxygen vacancies in amorphous In–Hf oxide (In:Hf = 5:1), from site to site", "method": "Plane-wave PAW DFT in our DFT code, at the one k-point (¼, ¼, ¼) and at the film's own fixed lattice. r²SCAN found the structures, with the middle of a smooth cutoff at 330 eV in the searches and then at 540 eV. HSE06, DD-PBE0 and HISS are single points at those structures, at 510 eV. DD-PBE0 has 1/ε∞ = 0.243 of exact exchange, by the film's calculated ε∞, and HISS is a double range-separated hybrid. An even number of electrons was relaxed without spin, and then tested for a lower magnetic state in r²SCAN, but in the hybrids only at saddles with a narrow gap. \"HSE06, relaxed\" is no single point, but has each structure converged again in HSE06. At each charge DFT relaxed starting structures about the site, and for a full shell that stayed there a learned potential proposed more. The lowest form at the site was taken, which needn't be the lowest in the cell. Where hops were searched, it then settled, step by step, into any lower minimum that it reaches with its electrons kept, either over less than 0.2 eV or, if that minimum is no hop away, by a way no higher than its lowest hop. Values are for the settled form unless they say otherwise. A vacancy lies at that O site of the perfect film which is left over when all O are matched to those by the least movement, so it can move while trapped electrons stay on some of the same metals. An ionised one often settles at another site, and its main level then includes that move. Annealing, which wasn't done, would let an ionised one find lower sites and the glass close up further about it, and so raise its levels. Where no other start held two electrons, some moved metals or an O by 1 to 3 Å to make room for them, and how fast such a form arises is unknown. A hop moves an O or H by over 1.5 Å to another site, or changes what an H is bonded to. It keeps any trapped electrons at every minimum and saddle on its way, and in r²SCAN has a barrier back of at least 0.15 eV. Its barrier is r²SCAN's highest saddle over the start, with no zero-point energy or correction for images. Where it has several, those within 0.1 eV of that one were tested too, and some lower ones, as where its prefactor is large. Its rate adds the waiting time over any of them that lengthens the wait by a quarter or more in some method. An untested one may still be the slowest. A rate is along that one way, and counts no time in any minimum but the start. A hop's end may fall further. A single hop may be undone, so these aren't the activation energies of diffusion. Climbing-image nudged elastic bands (NEBs) ran towards the likeliest neighbouring minima. A saddle was sought at each hump, and any that converged was relaxed down both sides, until saddles, or NEBs with no hump, joined the two ends, or a few rounds had run. The lowest hops found are given, with each sort of end in turn. Rates are from harmonic transition-state theory with quantum modes and no thermal expansion, times Skodje and Truhlar's tunnelling factor for a parabolic barrier. A prefactor is one saddle's rate divided by exp(−barrier/kT), so it includes the zero-point energy, which the barrier leaves out. Every method's rate has r²SCAN's prefactor, in which any other mode within 15 cm⁻¹ of zero counts as 15. The modes are the whole cell's, at the lower cutoff. Structures and charges are r²SCAN's. A metal counts as bonded to O and to H within 2.65 and 2.45 Å for In and 2.75 and 2.45 Å for Hf. A bond to O is broken or made if it passes that by 0.15 Å on both sides. Coordinates are in Å from the O, the vacant site, the H or the middle of two H.", "film's_making": "The film is modelled by 6 cubic and periodic cells of 155 atoms, with no surface and no hydrogen of their own. They're fully oxidised (In at +3, Hf at +4), so no cation dopes them, and they have no carriers. A learned potential cooled each from a melt, at 30 K/ps from 1,900 to 700 K, at no pressure. Its cations began mixed at random, and cells so small can't show whether they would separate. 5 more of this film's cells were dropped for beginning to crystallise. r²SCAN relaxed the cells to zero pressure, though a cube keeps a shear stress, mostly of 1 to 2 GPa, and aged them: it put a vacancy (neutral, and +2) or a proton at each O, or a hydride beside each metal atom, relaxed, undid that and relaxed again, and kept forms that were over 0.04 eV lower with no O–O or metal–metal bond. A wider search can still find lower ones. A sputtered or ALD film isn't made so, and its structure may differ.", "known_errors": "A random sample of defects was repeated, across some tens of amorphous oxides of In or Sn with various other cations. At the same structures, 55 r²SCAN barriers differed in VASP by 0.04 eV (root mean square; 5% of their mean). Against the RPA at the same structures, 227 barriers differed by 14% of their mean in r²SCAN, 8% in HSE06, 7% in DD-PBE0 and 18% in HISS (root mean squares). On average r²SCAN's were 7% lower, and HISS's 7% higher. The following tests are of the same methods in amorphous In–Ga–Zn oxides, and not in this film. At 34 sites r²SCAN's search was repeated with twice the effort and another seed. Of their 50 lowest barriers, 37 stayed within 0.05 eV. The rest moved by a median of 24%, and three several-fold, mostly as the defect began in another form. At the full cutoff and with opposite finite differences, 12 hops' r²SCAN prefactors moved by 0.08 of a decade (root mean square; 20%), but the harmonic approximation itself wasn't tested. Converged again in cells eight times as large, in r²SCAN at the lower cutoff, 61 barriers moved by 0.10 eV (root mean square; 12% of their mean), and most where the defect rearranges the film widely. Nine more had saddles whose filled level lay over r²SCAN's conduction edge or within 0.3 eV of it, and at least four of those ionised. Even with their electrons kept at the defect, the nine fell by 25% on average (17% in HSE06 at those structures), and two by over 75%. ", "lab_check": "Nothing that this method gives for defects in this film has been checked against measurements. Against six measured amorphous oxides with Sn or Mg, HSE06's gaps were on average 31% too narrow, and HISS's and DD-PBE0's 12 and 15% off (root mean squares). What follows is of the same method in oxides of In, Ga and Zn alone. We found no measured barrier or rate that is known to be this defect's, so these values are unchecked. Models of films' anneals and transistors' drift that were built on like calculations have missed their tests against measurements.", "cell": {"atoms": "In50 Hf10 O95", "side_Å": 12.62, "film's_density_g/cm³": 7.47}, "site": "cell 3, site 75 (In4), an O that was chosen at random, apart from its cell's others", "charges": [{"charge": "+2", "start": {"vacant_O_site_in_the_perfect_film,_which_isn't_the_chosen_one": {"its_metals_(and_how_many_O_each_has)": "In at 2.16 Å (6 O), In at 2.18 Å (6 O), In at 2.19 Å (6 O), In at 2.39 Å (6 O)", "Bader_charge_e": -1.27, "electron's_potential_energy_over_the_mean_at_O_eV": 0.29}}, "search": "13 relaxations at neighbouring places, 19 NEBs and 16 saddles", "hops": [{"hop": "the vacancy moves", "saddles_on_the_way": 1, "film's_change": {"furthest_move": "O by 2.61 Å", "move_over_0.5_Å": "6 O", "bonds_broken": "4 In–O and 1 Hf–O", "bonds_made": "6 In–O and 1 Hf–O"}, "saddle": {"its_unstable_mode_moves_most": "O", "moving_O's_metals": "In at 2.05 Å (5 O), In at 2.07 Å (5 O), In at 2.14 Å (6 O)", "atoms_within_3.5_Å_of_the_moving_O_xyz": "O 0.00 0.00 0.00; In -1.32 -1.49 0.48; In -0.20 1.53 -1.37; In 1.54 0.11 1.48; O 0.75 -2.11 1.17; O 1.60 2.25 0.72; O 2.97 -0.25 -0.04; O -1.36 2.67 -0.08; O 1.72 1.24 -2.12; O -1.80 0.49 -2.37; In 2.12 -0.81 -2.02; O -3.18 -0.51 0.14; O -1.57 -1.32 2.56", "imaginary_wavenumber_cm⁻¹": 79}, "end": {"metals_about_the_emptied_site": "In3Hf"}, "end_over_the_start_eV": {"r²SCAN": 0.66, "HSE06": 0.64, "DD-PBE0": 0.64, "HISS": 0.63}, "barrier_eV": {"r²SCAN": 1.17, "HSE06": 1.12, "DD-PBE0": 1.12, "HISS": 1.08}, "barrier's_range_across_methods": {"eV": 0.09, "percent_of_their_mean": 8}, "zero-point_change_eV": 0.03, "rates": {"100 °C": {"prefactor_THz": 17.0, "log10_of_the_rate_per_second": {"r²SCAN": -2.6, "HSE06": -1.8, "DD-PBE0": -1.9, "HISS": -1.4}, "range_in_decades": 1.2}, "250 °C": {"prefactor_THz": 22.0, "log10_of_the_rate_per_second": {"r²SCAN": 2.0, "HSE06": 2.6, "DD-PBE0": 2.5, "HISS": 2.9}, "range_in_decades": 0.9}, "400 °C": {"prefactor_THz": 25.0, "log10_of_the_rate_per_second": {"r²SCAN": 4.6, "HSE06": 5.0, "DD-PBE0": 5.0, "HISS": 5.3}, "range_in_decades": 0.7}}, "notes": ["At the saddle, relaxing in HSE06 led to another structure, with a move of 1.1 Å, so that has no value.", "At the end, relaxing in HSE06 led to another structure, with a move of 0.9 Å, so that has no value."]}, {"hop": "the vacancy moves", "saddles_on_the_way": 2, "film's_change": {"furthest_move": "O by 2.55 Å", "move_over_0.5_Å": "3 O", "bonds_broken": "4 In–O", "bonds_made": "4 In–O"}, "saddle": {"its_unstable_mode_moves_most": "O", "moving_O's_metals": "In at 2.01 Å (6 O), In at 2.03 Å (6 O), In at 2.18 Å (5 O)", "atoms_within_3.5_Å_of_the_moving_O_xyz": "O 0.00 0.00 0.00; In 1.74 -0.98 -0.26; In -1.09 1.41 0.96; In -1.40 -1.08 -1.27; O -2.65 0.27 -0.18; O 0.56 -1.56 -2.15; O 2.29 -0.21 1.83; O -0.86 2.96 -0.55; O -1.18 0.35 2.96; O -0.97 1.00 -2.96; Hf 0.96 0.22 -3.17; O 1.51 -2.98 0.43; O 2.68 0.05 -2.09; O 0.83 2.17 2.57", "imaginary_wavenumber_cm⁻¹": 61}, "end": {"metals_about_the_emptied_site": "In3"}, "end_over_the_start_eV": {"r²SCAN": 1.07, "HSE06": 1.1, "DD-PBE0": 1.1, "HISS": 1.14, "HSE06, relaxed": 1.11}, "barrier_eV": {"r²SCAN": 1.36, "HSE06": 1.37, "DD-PBE0": 1.37, "HISS": 1.39}, "barrier's_range_across_methods": {"eV": 0.02, "percent_of_their_mean": 2}, "zero-point_change_eV": 0.0, "rates": {"100 °C": {"prefactor_THz": 54.0, "log10_of_the_rate_per_second": {"r²SCAN": -4.7, "HSE06": -4.8, "DD-PBE0": -4.8, "HISS": -5.0}, "range_in_decades": 0.3}, "250 °C": {"prefactor_THz": 62.0, "log10_of_the_rate_per_second": {"r²SCAN": 0.7, "HSE06": 0.6, "DD-PBE0": 0.6, "HISS": 0.4}, "range_in_decades": 0.2}, "400 °C": {"prefactor_THz": 66.0, "log10_of_the_rate_per_second": {"r²SCAN": 3.6, "HSE06": 3.5, "DD-PBE0": 3.5, "HISS": 3.4}, "range_in_decades": 0.2}}, "notes": ["At the saddle, a run in relaxed HSE06 failed."]}, {"hop": "the vacancy moves", "saddles_on_the_way": 1, "film's_change": {"furthest_move": "O by 2.81 Å", "move_over_0.5_Å": "5 O and 1 In", "bonds_broken": "5 In–O", "bonds_made": "5 In–O"}, "saddle": {"its_unstable_mode_moves_most": "O", "moving_O's_metals": "In at 2.07 Å (5 O), In at 2.09 Å (5 O), In at 2.42 Å (6 O), In at 2.44 Å (6 O)", "atoms_within_3.5_Å_of_the_moving_O_xyz": "O 0.00 0.00 0.00; In 1.07 -1.26 -1.24; In -1.11 1.10 -1.39; In 0.23 -1.40 1.96; O 0.14 0.80 2.29; In 1.78 1.34 0.99; O 2.41 0.43 -1.14; O -0.76 -0.75 -2.49; O 1.70 -2.08 0.66; O -1.24 2.78 -0.23; In -1.28 2.19 1.78; O -1.81 -1.62 1.93; In -2.94 -1.83 0.30", "imaginary_wavenumber_cm⁻¹": 96}, "end": {"metals_about_the_emptied_site": "In3"}, "end_over_the_start_eV": {"r²SCAN": 0.31, "HSE06": 0.28, "DD-PBE0": 0.28, "HISS": 0.22, "HSE06, relaxed": 0.29}, "barrier_eV": {"r²SCAN": 1.5, "HSE06": 1.49, "DD-PBE0": 1.49, "HISS": 1.57, "HSE06, relaxed": 1.48}, "barrier's_range_across_methods": {"eV": 0.09, "percent_of_their_mean": 6}, "zero-point_change_eV": 0.01, "rates": {"100 °C": {"prefactor_THz": 3.5, "log10_of_the_rate_per_second": {"r²SCAN": -7.7, "HSE06": -7.6, "DD-PBE0": -7.6, "HISS": -8.6, "HSE06, relaxed": -7.4}, "range_in_decades": 1.2}, "250 °C": {"prefactor_THz": 4.0, "log10_of_the_rate_per_second": {"r²SCAN": -1.8, "HSE06": -1.7, "DD-PBE0": -1.8, "HISS": -2.5, "HSE06, relaxed": -1.6}, "range_in_decades": 0.9}, "400 °C": {"prefactor_THz": 4.2, "log10_of_the_rate_per_second": {"r²SCAN": 1.4, "HSE06": 1.5, "DD-PBE0": 1.5, "HISS": 0.9, "HSE06, relaxed": 1.6}, "range_in_decades": 0.7}}}]}, {"charge": "0", "start": {"vacant_O_site_in_the_perfect_film": {"its_metals_(and_how_many_O_each_has)": "In at 2.10 Å (5 O), In at 2.15 Å (6 O), In at 2.15 Å (6 O), In at 2.19 Å (6 O)", "Bader_charge_e": -1.28, "electron's_potential_energy_over_the_mean_at_O_eV": -0.31}, "trapped_electrons": {"of_the_highest_filled_level": "In with 5 O has 9% (and gains 0.32 e), In with 5 O has 9% (and gains 0.31 e), In with 5 O has 8% (and gains 0.28 e)", "closest_of_those_metals": "In–In at 3.29 Å, against 3.33 in the perfect film"}}, "search": "12 relaxations at neighbouring places, 10 NEBs and 14 saddles", "ionising": "It can give electrons to the conduction band. In r²SCAN the lowest such way found has its top 0.05 eV over the start. That is only an upper bound, and has no rate, since the band lies well over its true edge at this k-point.", "hops": "None with a converged saddle and its electrons trapped all the way was found within about 3.5 eV, which doesn't show that there is none.", "notes": ["The search went on past any minimum in which its electrons stayed on the same two metals, or in the same lone pair of a Sn, Sb or Ge, and counted that as its own site."]}], "note_on_the_runs": "A run of rough relaxations has up to four, with the time of all and the steps of the longest.", "run_times": ["rough r²SCAN relaxations of a search, in our DFT code, 7 runs (154 atoms): 146 to 1,266 s each on 4 vCPUs (AMD EPYC, Intel Xeon).", "rough r²SCAN bands, with their saddles and descents, in our DFT code, 29 runs (154 atoms): 204 to 8,214 s each on 4 vCPUs (AMD EPYC, Intel Xeon).", "r²SCAN saddle search and single point, in our DFT code, 4 runs (154 atoms): 291 to 1,535 s each on 8 vCPUs (AMD EPYC, Intel Xeon).", "single points in HSE06, DD-PBE0, HISS, with the search for lower states, in our DFT code, 6 runs (154 atoms): 41 to 45 s each on one H100.", "HSE06 saddle search and single point, in our DFT code, 2 runs (154 atoms): 28 to 73 s each on one H100.", "r²SCAN relaxation and single point, in our DFT code, 3 runs (154 atoms): 227 to 1,176 s each on 8 vCPUs (AMD EPYC, Intel Xeon).", "HSE06 relaxation and single point, in our DFT code, 3 runs (154 atoms): 22 to 25 s each on one H100.", "the whole cell's rough r²SCAN force constants, by finite differences, in our DFT code, 4 runs (154 atoms): 153 to 162 s each on one H100."]}